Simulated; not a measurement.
{"reaction": "Ru(cyclo[CHCHCHCHN])(EtCp) + SiF(OSiH3)3 → Ru(cyclo[CHCHCHCHN])F + Si(OSiH3)3(cyclo[C(CH2CH3)CHCHCHCH])", "site": "SiF(OSiH3)3 stands for a fluoride. The surface is silica.", "what": "Exchange. It breaks Ru–C and Si–F, and makes Ru–F and Si–C.", "abbreviations": {"EtCp": "ethylcyclopentadienyl, C7H9"}, "about": "In area-selective deposition, unwanted growth often starts at a few sites or flaws of the surface that should stay bare. This is one first reaction at such a site, of a precursor, a fragment of one, an inhibitor, a co-reactant or a by-product. The second reactant is a small molecule that stands for one site of a surface, and its other groups only cap the bonds that would go on into the solid. It's free in the gas, so it lacks the solid's stiffness, crowding and neighbouring sites, and a cap that bends round and binds can set a value or a trend. Each molecule is taken as a monomer, though some dimerise, as many of Al's do. The entropies and rates are those of two free molecules, so they don't give a chance of sticking to a surface. The reaction was listed by rule, so the same pair may react faster in another way, and its molecules may never have been made. A complex may be held by a cap, and needn't be the lowest. Formulas show which atoms were joined at the start, and no multiple bonds.", "method": {"program": "PySCF 2.15.1, in Gaussian basis sets with density fitting. Elements beyond Kr have scalar-relativistic core potentials, and lighter ones no relativity.", "search": "The learned potential OrbMol-v2 searched each molecule's shapes, conformers and spins. It sought the path from random guesses with the bonds half made, and by drawing the free molecules together, and followed each saddle down on both sides. Isomers of one complex are taken to interconvert freely.", "structures": "The lowest few forms of each molecule and the lowest path's saddles were relaxed in ωB97X-D3(BJ), in def2-TZVP with def2-SVP on C and H. So were that path's intermediates, and the reactants' complex and the deepest one where the potential binds them by over 34 kJ/mol, in one whole spin. That functional also gave the harmonic vibrations (by finite differences), the dipoles, the Mayer bond orders and the Hirshfeld charges, whose free atoms are spherical, spin-restricted Hartree–Fock ones.", "energies": "Single points on those structures in def2-TZVPD, with no counterpoise correction. ωB97M-V is the main method, and each molecule has the spin that is lowest in it. Open shells are unrestricted, and so is a singlet saddle, pair's complex or molecule with a partly filled d shell, where ωB97X-D3(BJ) finds that lower. Those states were tested for stability only in that functional, from which the others start. The d⁰ molecules of Cr, Ru and Os were tested too, unless a doubt says otherwise, but are taken as open shells only where all four functionals prefer that by 8 kJ/mol or more, since exact exchange favours it. Other singlet molecules are restricted and untested. r²SCAN has no exact exchange, and usually puts barriers too low. Spin–orbit coupling is left out, but for the levels of free O, OH and halogen atoms, which are from separate first-order PBE0 runs in our DFT code.", "thermal_terms": "Ideal gases at 1 bar, of rigid rotors with unscaled harmonic vibrations, each in one conformer. The entropy of modes under about 100 cm⁻¹ is damped by Grimme's formula. All the methods share these terms.", "rates": "Transition-state theory from the free reactants over each saddle, with Eckart's tunnelling. That is in series with their meeting, as hard spheres 5 Å across, and with the products' parting, by detailed balance with such a meeting (or for a single product, with its falling apart at kT/h). They're forward rates, in the limit of high pressure, with any complex in a steady state. An error of 10 kJ/mol changes one eightfold at 300 °C. The shared entropies' error can be tenfold too, and isn't in the spread."}, "known_errors": ["Against measurements on small molecules, ωB97M-V missed three of our five marks. Its reaction enthalpies are off by 7 kJ/mol on average (8%) in 27 cases with no transition metal, which passed, and by 20 (24%) in 14 with one, which missed. Its 16 rates of abstraction are off threefold on average, which passed. Its 12 other rates are off twentyfold, and their changes between like cases by 106%, which missed. The worst are its only two of transition metals: Ti(NMe2)4 with NH3 is ten million times too slow, for no known reason, and Fe(CO)4 with H2, which changes spin, 20,000 times too fast. Its 20 activation energies are off by 7 kJ/mol (42%), which missed. In that order CCSD(T), which lacks that Ti case, is off by 6%, 16%, elevenfold, eightfold and 21%. Four more cases have no calculated rate. Nearly all the rates are of silanes and germanes, and none is of Mo, W, Ru, Rh or Ir, nor of an exchange between centres, a silylation, an addition to an oxo or a transfer of O.", "In 47 random cases with a rate, most of them small, a separate search from other random starts gave one over ten times higher in 1 (2%), by 300,000 times, and over ten times lower in 2.", "DFT refines only the potential's lowest saddle for a stage, unless that fails. ", "No site's model was checked against a measurement on a surface. So a small difference between two sites may be chance."], "molecules": {"Ru(cyclo[CHCHCHCHN])(EtCp)": {"spin": "singlet", "reacting_bonds": ["Ru–C 2.16 Å, order 0.53; summed over that group's 5 donor atoms, 2.51"], "charges_e": ["Ru +0.31"], "dipole_D": 1.69, "symmetry_number": 1}, "SiF(OSiH3)3": {"spin": "singlet", "reacting_bonds": ["Si–F 1.58 Å, order 1.22"], "charges_e": ["Si +0.63"], "dipole_D": 2.32, "symmetry_number": 3}, "Ru(cyclo[CHCHCHCHN])F": {"spin": "singlet", "reacting_bonds": ["Ru–F 1.89 Å, order 0.69"], "charges_e": ["Ru +0.43"], "dipole_D": 3.08, "symmetry_number": 1}, "Si(OSiH3)3(cyclo[C(CH2CH3)CHCHCHCH])": {"spin": "singlet", "reacting_bonds": ["Si–C 1.88 Å, order 0.92"], "charges_e": ["Si +0.55"], "dipole_D": 0.65, "symmetry_number": 1}}, "reaction_enthalpy_at_298_K_kJ_mol": {"ωB97M-V": 390.9, "PW6B95-D3(BJ)": 398.0, "PBE0-D3(BJ)": 388.7, "r²SCAN-D4": 383.5, "range": "14.5 kJ/mol, 4% of their mean size", "signs": "agree"}, "of_which_zero_point_kJ_mol": -5.9, "reaction_entropy_at_298_K_J_mol_K": 16.2, "ωB97M-V_reaction_free_energy_at_1_bar_kJ_mol": {"100 °C": 385.0, "200 °C": 383.5, "300 °C": 382.0, "400 °C": 380.6}, "paths": [{"whole_spin": "singlet", "tries": 124, "path": "The lowest found. A lower one may exist.", "stages": [{"saddle_between": "the reactants' complex and the products' complex, by descents on the potential, whose saddle is like this one", "imaginary_mode_cm-1": "116i", "enthalpy_over_the_free_reactants_at_298_K_kJ_mol": {"ωB97M-V": 275.6, "PW6B95-D3(BJ)": 271.5, "PBE0-D3(BJ)": 275.8, "r²SCAN-D4": 260.7, "range": "15.1 kJ/mol, 6% of their mean size", "signs": "agree"}, "of_which_zero_point_kJ_mol": 2.1, "entropy_at_298_K_J_mol_K": -235.0, "parting": ["Ru–C 2.15 Å, order 0.52; summed over that group's 5 donor atoms, 2.20", "Si–F 1.79 Å, order 0.69"], "forming": ["Ru–F 2.42 Å, order 0.16", "Si–C 2.01 Å, order 0.75"], "charge_on_the_first_reactants_atoms_e": 0.48, "structure_Å": "Ru 0.00 0.00 0.00; C -0.24 3.91 2.68; H -0.60 4.33 1.73; H 0.86 3.81 2.61; H -0.45 4.64 3.47; C -0.90 2.57 3.01; H -0.57 2.22 4.00; H -2.00 2.70 3.07; C -0.61 1.44 1.98; C 0.83 1.14 1.68; H 1.52 0.71 2.41; C 1.22 1.71 0.46; H 2.24 1.78 0.06; C 0.03 2.18 -0.21; H -0.01 2.64 -1.20; C -1.06 1.86 0.61; H -2.10 2.06 0.34; C 1.53 -1.14 -0.97; H 2.60 -0.98 -0.80; C 0.69 -2.05 -0.28; H 0.94 -2.73 0.53; C -0.60 -1.91 -0.91; H -1.52 -2.41 -0.62; N -0.60 -0.98 -1.90; C 0.69 -0.47 -1.92; H 0.98 0.27 -2.66; F -2.05 -0.52 1.17; Si -1.36 -0.24 2.79; O -0.91 -1.87 2.76; Si -1.78 -3.23 2.54; H -1.50 -3.82 1.20; H -1.35 -4.24 3.56; H -3.24 -3.00 2.66; O -0.36 0.03 4.14; Si 0.24 -1.10 5.15; H 1.38 -1.85 4.55; H -0.78 -2.07 5.62; H 0.76 -0.38 6.35; O -2.83 0.03 3.47; Si -4.29 0.35 2.81; H -4.87 -0.82 2.09; H -4.21 1.49 1.85; H -5.21 0.74 3.91"}], "lowest_complexes_found": [{"what": "the reactants' complex", "enthalpy_over_the_free_reactants_at_298_K_kJ_mol": {"ωB97M-V": -41.0, "PW6B95-D3(BJ)": -41.7, "PBE0-D3(BJ)": -35.7, "r²SCAN-D4": -36.0, "range": "6.0 kJ/mol, 16% of their mean size", "signs": "agree"}, "entropy_at_298_K_J_mol_K": -198.2, "parting": ["Ru–C 2.15 Å, order 0.54; summed over that group's 5 donor atoms, 2.55", "Si–F 1.59 Å, order 1.13"], "forming": ["Ru–F 4.30 Å, order 0.00", "Si–C 5.48 Å, order 0.00"], "charge_on_the_first_reactants_atoms_e": 0.1}]}], "rates": {"°C": [100, 200, 300, 400], "log10_rate_constant_cm3_per_molecule_and_s": {"ωB97M-V": [-63.6, -52.0, -44.4, -39.6], "PW6B95-D3(BJ)": [-64.6, -52.8, -45.1, -39.7], "PBE0-D3(BJ)": [-63.3, -51.7, -44.3, -39.5], "r²SCAN-D4": [-62.5, -51.1, -43.7, -38.7], "range": [2.1, 1.7, 1.4, 1.0]}, "ωB97M-V_log10_chance_per_collision": [-53.9, -42.3, -34.9, -30.0], "ωB97M-V_limited_at_300_°C_by": "the products' parting, so this is only a ceiling, and the need to line up can make the real rate far lower", "ωB97M-V_tunnelling_factor_at_the_highest_saddle": [1.0, 1.0, 1.0, 1.0]}, "run_times": ["search over shapes, conformers and spins, with the learned potential OrbMol-v2, 2 runs (26 to 32 atoms): 200 to 277 s each on 16 vCPUs (AMD EPYC, Intel Xeon).", "ωB97X-D3(BJ) relaxations and vibrations, and single points in four functionals, in PySCF, 2 runs (11 to 26 atoms): 760 to 8,035 s each on 8 vCPUs (AMD EPYC).", "search over shapes, conformers and spins, with the learned potential OrbMol-v2, 2 runs (11 to 17 atoms): 45 to 61 s each on 4 vCPUs (AMD EPYC, Intel Xeon).", "ωB97X-D3(BJ) relaxations and vibrations, and single points in four functionals, in PySCF, 2 runs (17 to 32 atoms): 857 to 6,096 s each on 16 vCPUs (AMD EPYC, Intel Xeon).", "search for a reaction's path, with the learned potential OrbMol-v2 (43 atoms): 4,903 s on 16 vCPUs (AMD EPYC).", "ωB97X-D3(BJ) saddle search and vibrations, and single points in four functionals, in PySCF (43 atoms): 18,703 s on 32 vCPUs (Intel Xeon).", "ωB97X-D3(BJ) relaxation of a complex, its vibrations, and single points in four functionals, in PySCF (43 atoms): 18,541 s on 32 vCPUs (Intel Xeon)."]}